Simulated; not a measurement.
{"series": "Defects between the sites in bixbyite In2O3, at the charge 0", "what_changes": "the guest", "about": "These values are gathered from the members' own records, and the series may have further members that aren't given here. A pair of members is compared in the methods that have both. The methods disagree on it if two put it in opposite orders, each by more than any stated margin, and it's otherwise too close to tell if one is within that margin. Signs are counted likewise. A percentage is null where the mean size is within the margin. Agreement between methods doesn't show that they're right.", "quantities": [{"quantity": "the relaxation volume, in Å³", "methods_and_checks": ["Plane-wave PAW DFT, from supercells' stresses, with each method on its own lattice. Against measurements, and as a share of their mean size, HSE06 missed the volumes of 12 dopants in Si, Ge, GaAs and diamond by 20% on average, the pressure shifts of 16 levels in Si, Ge, GaAs and InP by 19%, and the traceless dipoles of 6 defects in Si and diamond by 26%, with every clear sign right. Most of those levels' shifts are largely the band's own. No other host was checked, and so no oxide or nitride."], "members": [{"member": "an interstitial F", "HSE06": 8.3, "DD-r²SCAN": 7.9, "r²SCAN": 7.8, "HSEsol": 7.7}, {"member": "an interstitial O", "HSE06": 8.2, "DD-r²SCAN": 7.8, "r²SCAN": 8.0}], "agreement": {"margin": 0.7, "all methods": {"on_each_member's_sign": {"agree": 2, "disagree": 0}, "on_each_pair's_order": {"agree": 0, "disagree": 0, "too_close_to_tell": 1}}, "DD-r²SCAN against HSE06": {"on_each_member's_sign": {"agree": 2, "disagree": 0}, "on_each_pair's_order": {"agree": 0, "disagree": 0, "too_close_to_tell": 1}, "mean_difference": -0.4, "mean_absolute_difference_as_percent_of_the_mean_size": 4.8, "mean_absolute_difference_in_changes_between_members_as_percent_of_their_mean_size": null}, "r²SCAN against HSE06": {"on_each_member's_sign": {"agree": 2, "disagree": 0}, "on_each_pair's_order": {"agree": 0, "disagree": 0, "too_close_to_tell": 1}, "mean_difference": -0.35, "mean_absolute_difference_as_percent_of_the_mean_size": 4.2, "mean_absolute_difference_in_changes_between_members_as_percent_of_their_mean_size": null}}}]}